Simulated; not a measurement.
{"formula": "ThTeO5", "space_group": "C2/c", "property": "band gap", "method": {"name": "HSE06, without phonons or spin–orbit coupling, but for the values that name the coupling", "program": "dft", "known_error": "In our tests on 150 semiconductors to which it gave 1 to 4 eV, HSE06 missed the measured gap by 0.3 eV on average, and was up to about 1 eV too narrow in ionic ones."}, "notes": ["The change that spin–orbit coupling makes to the gap is from HSE06 made self-consistent with it.", "Coordinates of k are in the reciprocal axes of the conventional cell."], "values": {"band_gap_eV": 3.86, "gap_type": "indirect", "valence_top_at": "Γ", "conduction_bottom_at": "zone-boundary point k = (1, 0, 0)", "least_direct_gap_eV": 4.11, "least_direct_gap_at": "Γ", "band_gap_with_spin_orbit_eV": 3.87, "least_direct_gap_with_spin_orbit_eV": 4.12}, "structure": {"cell": {"a": 9.019, "b": 6.597, "c": 7.726, "beta": 115.39}, "sites": [["Th", "4e", 0, 0.4611, 0.25], ["Te", "4a", 0, 0, 0], ["O", "4e", 0, 0.076, 0.25], ["O", "8f", 0.009, 0.2888, 0.9723], ["O", "8f", 0.2288, 0.0153, 0.6168]], "relaxed_in": "r²SCAN", "starting_structure": "a guess, made by putting other elements into another crystal's structure, and relaxing or resizing it with learned potentials"}, "ground_state": {"method": "r²SCAN", "program": "dft", "energy_above_hull_meV_per_atom": 0, "band_gap_eV": 2.76, "band_gap_with_spin_orbit_eV": 2.78, "magnetic_order": "none"}, "run_times": {"this_property": ["HSE06 single point with band energies, 2 runs (14 atoms): 12 s (18 k-points, bands at 1 k-point) and 24 s (48 k-points, bands at 3 k-points) on 16 vCPUs (AMD EPYC).", "HSE06+SOC single point with band energies (14 atoms, 18 k-points, bands at 1 k-point): 69 s on 16 vCPUs (AMD EPYC).", "Together these used 28 vCPU-minutes."]}}